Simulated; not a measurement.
{"formula": "ZnS2O7", "space_group": "P-1", "property": "phonon spectrum", "method": {"name": "harmonic phonons by finite displacements in r²SCAN", "program": "The DFT code for the forces and phonopy 4.13 for the interpolation, with our own scripts for the force constants and sums", "known_error": "In our tests of r²SCAN on insulators without moments, the highest optical frequency at Γ, without any longitudinal shift, was typically 1.3% from the measured one (91 crystals) and the entropy at 298 K 1.2% (62), with nine in ten within about 6 and 4%, but one soft polar mode was 30% too low."}, "notes": ["The force constants are from frozen waves at 12 distinct wavevectors, on a superlattice that is at least 14 Å across.", "The LO–TO splitting is from Born charges and ε∞ found by perturbation theory with r²SCAN.", "The optical frequencies at Γ are without the shift of the longitudinal modes.", "The sums over the modes are given whether or not the crystal survives to each temperature, and leave out anharmonicity and thermal expansion.", "An instability between the calculated wavevectors could be missed, as could a weak one to a uniform strain.", "The Debye temperature is that of a Debye spectrum with the same mean frequency, and can lie far from the usual one, which rests on the sound waves.", "The dispersion's lines are in the reciprocal axes of the conventional cell, and run from Γ up to the wave that doubles the primitive cell. A point with * is interpolated, which is least sure for the lowest branches, and can make a real mode imaginary. At ζ = 0 the longitudinal modes have their shift for that direction.", "Wavevectors q are in the reciprocal axes of the conventional cell.", "The remaining notes are on the crystal's structure and ground state.", "The gap in r²SCAN is typically 20 to 30% too narrow, by our tests."], "structure": {"cell": {"a": 4.872, "b": 7.019, "c": 8.162, "alpha": 93.37, "beta": 94.23, "gamma": 107.41}, "sites": [["Zn", "1a", 0, 0, 0], ["Zn", "1h", 0.5, 0.5, 0.5], ["S", "2i", 0.0259, 0.6528, 0.2732], ["S", "2i", 0.3626, 0.7445, 0.8147], ["O", "2i", 0.0977, 0.8241, 0.1778], ["O", "2i", 0.1425, 0.8444, 0.8191], ["O", "2i", 0.1228, 0.3228, 0.5833], ["O", "2i", 0.2654, 0.5736, 0.3048], ["O", "2i", 0.2092, 0.5135, 0.8567], ["O", "2i", 0.4131, 0.1934, 0.0498], ["O", "2i", 0.4609, 0.7342, 0.6521]], "relaxed_in": "r²SCAN", "starting_structure": "a guess, made by putting other elements into another crystal's structure, and relaxing or resizing it with learned potentials"}, "values": {"has_imaginary_modes": false, "highest_frequency_cm-1": 1361, "optical_frequencies_at_gamma_cm-1": [64, 82, 94, 111, 121, 122, 124, 135, 135, 147, 151, 159, 166, 182, 189, 201, 202, 225, 242, 274, 277, 330, 330, 342, 345, 371, 376, 450, 453, 507, 511, 544, 547, 548, 553, 558, 570, 586, 593, 648, 648, 734, 735, 753, 756, 1057, 1064, 1115, 1133, 1223, 1228, 1244, 1247, 1249, 1270, 1284, 1355], "highest_longitudinal_frequency_at_gamma_cm-1": 1361, "frequencies_at_zone_boundary_cm-1": {"q = (0, 1/2, 1/2)": [36, 57, 64, 66, 90, 104, 105, 118, 125, 128, 133, 135, 148, 151, 162, 171, 180, 184, 198, 217, 232, 247, 250, 287, 326, 331, 336, 342, 374, 377, 451, 452, 506, 511, 544, 549, 551, 556, 577, 588, 591, 604, 645, 653, 736, 753, 759, 782, 1065, 1066, 1119, 1128, 1221, 1232, 1244, 1253, 1269, 1290, 1309, 1349], "q = (0, 0, 1/2)": [45, 57, 57, 68, 73, 79, 95, 109, 115, 128, 132, 140, 148, 157, 164, 167, 174, 187, 210, 223, 234, 236, 273, 289, 330, 332, 344, 348, 372, 376, 450, 453, 510, 510, 545, 548, 549, 552, 559, 573, 587, 596, 648, 648, 737, 739, 756, 756, 1059, 1062, 1122, 1130, 1223, 1229, 1248, 1250, 1257, 1273, 1352, 1352], "q = (1/2, 1/2, 1/2)": [55, 70, 89, 93, 98, 105, 114, 122, 122, 132, 134, 136, 156, 158, 169, 171, 174, 186, 205, 216, 225, 246, 274, 284, 319, 321, 331, 340, 364, 383, 447, 448, 505, 509, 543, 549, 550, 553, 563, 567, 592, 599, 647, 650, 730, 742, 747, 756, 1059, 1060, 1115, 1119, 1234, 1245, 1256, 1265, 1268, 1282, 1333, 1350], "q = (1/2, 0, 0)": [57, 68, 77, 97, 106, 107, 115, 115, 130, 131, 141, 148, 152, 165, 166, 170, 182, 186, 205, 209, 226, 228, 273, 284, 323, 326, 331, 337, 372, 382, 445, 447, 506, 507, 544, 550, 554, 557, 576, 584, 593, 595, 645, 647, 734, 743, 746, 761, 1059, 1059, 1115, 1120, 1239, 1242, 1259, 1275, 1278, 1279, 1329, 1336], "q = (0, 1/2, 0)": [59, 60, 64, 82, 86, 89, 104, 115, 124, 127, 128, 135, 151, 152, 164, 166, 180, 180, 214, 217, 228, 232, 267, 279, 326, 332, 337, 347, 372, 379, 450, 453, 507, 509, 545, 548, 550, 558, 576, 586, 588, 613, 648, 649, 733, 745, 755, 818, 1060, 1074, 1114, 1131, 1222, 1228, 1242, 1251, 1263, 1266, 1330, 1342], "q = (1/2, 1/2, 0)": [62, 75, 75, 86, 98, 103, 108, 115, 122, 122, 145, 155, 159, 160, 167, 169, 180, 181, 203, 213, 234, 248, 269, 288, 313, 326, 331, 342, 362, 383, 445, 450, 504, 508, 542, 550, 551, 554, 564, 566, 594, 596, 648, 650, 728, 744, 749, 753, 1055, 1064, 1112, 1121, 1227, 1246, 1255, 1266, 1269, 1295, 1315, 1359], "q = (1/2, 0, 1/2)": [62, 66, 69, 90, 94, 101, 111, 121, 131, 134, 148, 154, 160, 163, 170, 170, 182, 188, 190, 195, 223, 251, 277, 278, 318, 329, 330, 344, 367, 383, 446, 447, 502, 510, 543, 552, 555, 557, 577, 578, 593, 596, 646, 647, 736, 741, 743, 761, 1055, 1063, 1117, 1118, 1228, 1254, 1261, 1263, 1275, 1292, 1324, 1340]}, "dispersion_cm-1": {"(ζ, 0, 0)": {"ζ = 0": [0, 0, 0, 64, 82, 94, 111, 122, 122, 126, 135, 135, 149, 155, 159, 181, 187, 189, 201, 202, 236, 246, 274, 284, 330, 331, 342, 345, 371, 379, 450, 453, 509, 511, 544, 547, 552, 553, 558, 586, 593, 599, 648, 649, 734, 735, 756, 781, 1057, 1067, 1115, 1133, 1223, 1228, 1244, 1247, 1259, 1284, 1334, 1355], "ζ = 1/4": [44, 48, 72, 81, 91, 98, 106, 111, 127, 136, 142, 143, 149, 158, 166, 175, 180, 186, 206, 214, 225, 235, 273, 280, 326, 329, 337, 343, 373, 378, 447, 451, 507, 509, 545, 548, 553, 554, 568, 590, 592, 594, 647, 647, 733, 740, 752, 771, 1058, 1063, 1114, 1128, 1233, 1239, 1248, 1258, 1272, 1281, 1333, 1344], "ζ = 1/2": [57, 68, 77, 97, 106, 107, 115, 115, 130, 131, 141, 148, 152, 165, 166, 170, 182, 186, 205, 209, 226, 228, 273, 284, 323, 326, 331, 337, 372, 382, 445, 447, 506, 507, 544, 550, 554, 557, 576, 584, 593, 595, 645, 647, 734, 743, 746, 761, 1059, 1059, 1115, 1120, 1239, 1242, 1259, 1275, 1278, 1279, 1329, 1336]}, "(0, ζ, 0)": {"ζ = 0": [0, 0, 0, 64, 82, 94, 111, 121, 122, 125, 135, 139, 150, 157, 159, 169, 189, 191, 201, 207, 225, 244, 274, 282, 330, 333, 342, 345, 371, 383, 450, 453, 508, 511, 544, 547, 552, 556, 558, 586, 586, 615, 648, 650, 735, 737, 756, 818, 1057, 1072, 1116, 1133, 1223, 1228, 1244, 1247, 1254, 1270, 1322, 1355], "ζ = 1/4*": [31, 36, 58, 77, 79, 98, 107, 119, 121, 124, 130, 135, 153, 155, 162, 168, 177, 190, 207, 213, 225, 241, 271, 280, 328, 332, 339, 347, 371, 381, 450, 453, 507, 510, 545, 547, 551, 557, 569, 586, 586, 614, 648, 649, 733, 742, 755, 818, 1059, 1073, 1115, 1132, 1222, 1228, 1242, 1251, 1257, 1269, 1325, 1350], "ζ = 1/2": [59, 60, 64, 82, 86, 89, 104, 115, 124, 127, 128, 135, 151, 152, 164, 166, 180, 180, 214, 217, 228, 232, 267, 279, 326, 332, 337, 347, 372, 379, 450, 453, 507, 509, 545, 548, 550, 558, 576, 586, 588, 613, 648, 649, 733, 745, 755, 818, 1060, 1074, 1114, 1131, 1222, 1228, 1242, 1251, 1263, 1266, 1330, 1342]}, "(0, 0, ζ)": {"ζ = 0": [0, 0, 0, 64, 82, 94, 111, 121, 122, 126, 135, 143, 148, 157, 159, 166, 182, 189, 201, 203, 231, 254, 274, 288, 330, 333, 345, 347, 371, 376, 451, 453, 510, 511, 544, 547, 550, 553, 558, 571, 586, 598, 648, 648, 735, 737, 756, 764, 1057, 1065, 1119, 1133, 1223, 1228, 1244, 1247, 1256, 1279, 1350, 1355], "ζ = 1/4*": [26, 33, 44, 67, 79, 86, 105, 115, 123, 127, 130, 141, 148, 159, 163, 167, 175, 190, 207, 212, 228, 249, 274, 288, 330, 332, 345, 348, 372, 376, 451, 453, 510, 511, 545, 548, 549, 553, 559, 572, 586, 597, 648, 648, 736, 738, 756, 761, 1058, 1064, 1120, 1132, 1223, 1229, 1245, 1250, 1255, 1276, 1350, 1354], "ζ = 1/2": [45, 57, 57, 68, 73, 79, 95, 109, 115, 128, 132, 140, 148, 157, 164, 167, 174, 187, 210, 223, 234, 236, 273, 289, 330, 332, 344, 348, 372, 376, 450, 453, 510, 510, 545, 548, 549, 552, 559, 573, 587, 596, 648, 648, 737, 739, 756, 756, 1059, 1062, 1122, 1130, 1223, 1229, 1248, 1250, 1257, 1273, 1352, 1352]}}, "density_of_states": {"bin_width_cm-1": 100, "percent_of_modes": [9, 21, 9, 10, 3, 16, 4, 7, 0, 0, 3, 3, 10, 3]}, "mean_frequency_cm-1": 518, "mean_frequency_by_element_cm-1": {"Zn": 165, "S": 678, "O": 522}, "debye_temperature_of_the_mean_frequency_K": 993, "widest_gap_cm-1": 223, "branch_groups": [{"branches": 24, "range_cm-1": [0, 304], "kinetic_energy_percent": {"O": 62, "Zn": 24, "S": 14}}, {"branches": 4, "range_cm-1": [313, 349], "kinetic_energy_percent": {"O": 86, "S": 12}}, {"branches": 2, "range_cm-1": [362, 383], "kinetic_energy_percent": {"O": 87, "S": 10}}, {"branches": 2, "range_cm-1": [445, 453], "kinetic_energy_percent": {"O": 98}}, {"branches": 2, "range_cm-1": [502, 511], "kinetic_energy_percent": {"O": 87, "S": 13}}, {"branches": 8, "range_cm-1": [542, 619], "kinetic_energy_percent": {"O": 73, "S": 26}}, {"branches": 2, "range_cm-1": [644, 653], "kinetic_energy_percent": {"O": 72, "S": 28}}, {"branches": 4, "range_cm-1": [728, 832], "kinetic_energy_percent": {"O": 72, "S": 28}}, {"branches": 2, "range_cm-1": [1055, 1075], "kinetic_energy_percent": {"O": 96}}, {"branches": 2, "range_cm-1": [1112, 1133], "kinetic_energy_percent": {"O": 85, "S": 15}}, {"branches": 6, "range_cm-1": [1221, 1295], "kinetic_energy_percent": {"O": 56, "S": 44}}, {"branches": 2, "range_cm-1": [1307, 1361], "kinetic_energy_percent": {"O": 56, "S": 44}}], "zero_point_energy_meV_per_atom": 96.2, "vibrational_free_energy_meV_per_atom": {"50 K": 96, "100 K": 94, "200 K": 85, "298 K": 70, "600 K": -7, "1000 K": -160}, "vibrational_entropy_J_per_K_mol_atoms": {"50 K": 1.6, "100 K": 5.2, "200 K": 12.0, "298 K": 17.7, "600 K": 30.7, "1000 K": 42.1}, "isochoric_heat_capacity_J_per_K_mol_atoms": {"50 K": 3.3, "100 K": 7.3, "200 K": 12.6, "298 K": 15.9, "600 K": 21.1, "1000 K": 23.3}, "isochoric_specific_heat_at_298_K_J_per_g_K": 0.659, "mean_on_site_force_constant_N_per_m": {"Zn": 135, "S": 1256, "O": 394}, "rms_displacement_along_one_axis_at_298_K_Å": {"Zn": 0.099, "S": 0.093, "O": 0.121}, "rms_displacement_along_one_axis_at_0_K_Å": {"Zn": 0.045, "S": 0.044, "O": 0.064}, "rms_displacement_by_axis_at_298_K_Å": {"Zn": {"a": 0.093, "b": 0.101, "c": 0.099}, "S": {"a": 0.089, "b": 0.094, "c": 0.095}, "O": {"a": 0.122, "b": 0.123, "c": 0.12}}}, "ground_state": {"method": "r²SCAN", "program": "dft", "energy_above_hull_meV_per_atom": 0, "magnetic_order": "none"}, "notes_on_the_results": {"notes": ["The zone's boundary is listed only where a wave doubles the cell. The softest mode there has 42% of its kinetic energy on O, 41% on Zn and 17% on S. Zn moves furthest."]}, "run_times": {"this_property": ["r²SCAN single point, 408 runs: from 4 s (20 atoms, 64 k-points) to 75 s (80 atoms, 16 k-points) on 16 vCPUs, summing to 2.9 h.", "r²SCAN DFPT permittivity and Born charges with their ground state (20 atoms, 40 k-points, further k-points of its own for the field's response): 18 s on 16 vCPUs (AMD EPYC).", "phonopy, phonon spectrum and thermal properties from given force constants (20 atoms): 8 s on 4 vCPUs (AMD EPYC).", "phonopy, phonon density of states from given force constants (20 atoms): 4 s on 4 vCPUs (AMD EPYC).", "phonopy, phonon dispersion from given force constants (20 atoms): 1 s on 4 vCPUs (AMD EPYC).", "Together these used 46 vCPU-hours."]}}